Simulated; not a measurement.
{"material": "Cu2ZrTe3", "space_group": "C2/m (12)", "method": "Plane-wave PAW DFT, on a perfect, fully ordered crystal, which may really be disordered, or stable only at another pressure or temperature. The main method, r²SCAN, relaxed it at 0 K within its space group, and searched its primitive cell for a lower electronic or magnetic state.", "no_result": "In r²SCAN it has a gap, of 0.054 eV on its k-mesh, and no Fermi surface was found, so no Hall coefficient was calculated.", "structure_in_r²SCAN": {"conventional_cell": {"lengths_A": [20.5582, 4.0874, 7.3608], "angles_deg": [90.0, 99.19, 90.0]}, "primitive_vectors_A": [[10.2791, -2.0437, 0.0], [10.2791, 2.0437, 0.0], [-1.1751, 0.0, 7.2664]], "fractional_sites": [["Cu", 0.0491, 0.0491, 0.1491], ["Cu", 0.9509, 0.9509, 0.8509], ["Cu", 0.2855, 0.2855, 0.576], ["Cu", 0.7145, 0.7145, 0.424], ["Zr", 0.3535, 0.3535, 0.9486], ["Zr", 0.6465, 0.6465, 0.0514], ["Te", 0.0787, 0.0787, 0.8218], ["Te", 0.9213, 0.9213, 0.1782], ["Te", 0.2499, 0.2499, 0.2211], ["Te", 0.7501, 0.7501, 0.7789], ["Te", 0.4144, 0.4144, 0.6402], ["Te", 0.5856, 0.5856, 0.3598]]}, "run_times": ["relaxation of the crystal, with no result as it ran out of memory: 550 s on 32 vCPUs (AMD EPYC).", "r²SCAN relaxation of the crystal, with a search for lower electronic states, in the DFT code (12 atoms): 693 s on 60 vCPUs (Intel Xeon).", "r²SCAN Fermi sheets at 0 K, with their orbits in a magnetic field, in the DFT code (12 atoms): 199 s on 16 vCPUs (Intel Xeon)."]}